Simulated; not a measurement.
{"formula": "Ba5Ta2O10", "space_group": "Cmc2_1", "property": "effective masses", "method": {"name": "r²SCAN without spin–orbit coupling or phonons, as the bare bands' conductivity masses, averaged over each edge's carriers at 300 K", "program": "The DFT code and BoltzTraP2 26.3.1", "known_error": "We have no test on bands as narrow as its holes', whose masses depend strongly on the functional, and whose real carriers often hop as small polarons, while in our tests the electrons' masses of 12 semiconductors were 8% off HSE06's."}, "notes": ["A carrier's mass is the harmonic mean over directions.", "The distance to the next band is the least at one k-point, among the states within 0.1 eV of the edge.", "A density-of-states mass gives the effective density of states at 300 K, and can lie under the conductivity mass where a band isn't parabolic.", "Values are capped at 50 mₑ. A heavier mass is only rough, and the interpolation's noise can make it far too light.", "Coordinates of k are in the reciprocal axes of the conventional cell.", "The remaining notes are on the crystal's structure and ground state.", "In a wide-gap oxide of Ti, V, Nb, Ta, Mo or W, the gap in r²SCAN is typically 0 to 15% below the measured edge of absorption, by our tests."], "values": {"electron_mass_mₑ": 0.93, "electron_masses_by_direction_mₑ": {"along c": 0.84, "along a": 0.87, "along b": 1.1}, "electron_density_of_states_mass_mₑ": 0.89, "effective_density_of_conduction_states_at_300_K_per_cm3": 2.1e+19, "conduction_bottom_at": "Γ", "distance_to_the_next_conduction_band_eV": 0.08, "hole_mass_mₑ": 24, "hole_masses_by_direction_mₑ": {"along c": 10, "along a": "over 50", "along b": "over 50"}, "hole_density_of_states_mass_mₑ": 18, "effective_density_of_valence_states_at_300_K_per_cm3": 1.9e+21, "valence_top_at": "near k = (0.22, 1, 0)", "distance_to_the_next_valence_band_eV": 0.0}, "structure": {"cell": {"a": 6.058, "b": 10.594, "c": 18.192}, "sites": [["Ba", "4a", 0, -0.0014, 0], ["Ba", "4a", 0, 0.0067, 0.2686], ["Ba", "4a", 0, 0.3138, 0.1122], ["Ba", "4a", 0, 0.3256, 0.8854], ["Ba", "4a", 0, 0.3442, 0.6567], ["Ta", "4a", 0, 0.3328, 0.4637], ["Ta", "4a", 0, 0.3434, 0.3033], ["O", "4a", 0, 0.0718, 0.1334], ["O", "4a", 0, 0.1941, 0.3734], ["O", "4a", 0, 0.475, 0.5259], ["O", "4a", 0, 0.4863, 0.7651], ["O", "8b", 0.2198, 0.4078, 0.3882], ["O", "8b", 0.2299, 0.2368, 0.5094], ["O", "8b", 0.2389, 0.2851, 0.2451]], "relaxed_in": "r²SCAN", "starting_structure": "a guess, made by putting other elements into another crystal's structure, and relaxing or resizing it with learned potentials"}, "ground_state": {"method": "r²SCAN", "program": "dft", "energy_above_hull_meV_per_atom": 5, "magnetic_order": "none"}, "notes_on_the_results": {"notes": ["Holes, whose edge lies at a point near k = (0.22, 1, 0): 10.1 mₑ along c, 78 along a and 87 along b, with a harmonic mean of 24.2. Their density-of-states mass, with all bands and valleys, is 17.8 mₑ. At the edge's own wavevector, the next band lies 0.06 eV lower. Among the states within 0.1 eV of the edge, that vertical distance falls to zero.", "The interpolation failed our checks on a uniform k-mesh of 96 points, so these masses are from one of 240, with any finer points near the band edges."]}, "run_times": {"this_property": ["r²SCAN single point with band energies, 12 runs (34 atoms, 24 k-points): from 26 s (bands at 28 k-points) to 3.2 min (bands at 517 k-points) on 16 vCPUs (AMD EPYC), summing to 24 min.", "r²SCAN single point with band energies, 2 runs (34 atoms, 24 k-points, bands at 1 k-point): 23 to 32 s each on 4 vCPUs (AMD EPYC).", "BoltzTraP2, band interpolation and Boltzmann transport, 2 runs (34 atoms, 8 bands): 8 s (360 irreducible k-points) and 49 s (1,093 irreducible k-points) on 4 vCPUs.", "Together these used 6.5 vCPU-hours."]}}